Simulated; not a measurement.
{"property": "energy of slip along a plane", "host": "Ge", "host_structure": "diamond-cubic", "slip": "slip by 1/2[1 -1 0] on (1 1 1), in the shuffle set", "condition": "−2% of biaxial strain", "series": ["The slip by 1/2[1 -1 0] on (1 1 1), in the shuffle set in diamond-cubic Ge, by biaxial strain"], "definition": "It's the generalised stacking-fault energy: the excess over the perfect crystal, for each unit of area, as the crystal above a plane slips on that below. Its highest value is the unstable fault energy, and isn't a dislocation's Peierls barrier. On the straight path the atoms and the cell relax only along the normal. Its second half mirrors its first. On the free path they also relax sideways, at right angles to the vector. No atom relaxes along the vector, and the plane keeps its smallest cell, so a lower route may exist. The strain lies in the fault's plane, and the crystal is free along the normal.", "method": "r²SCAN, with plane waves and PAW, in a leaning periodic cell of 14 atoms with no vacuum, and one slip plane in its 23 Å. The learned potential PET-MAD mapped 165 shifts, up to 1.4 Å to either side of the straight path, in the unstrained neutral crystal. Its lowest route gave the free path's starts. The plane waves faded out smoothly about a cutoff of 360 eV, with Gaussian smearing of 0.05 eV, and energies are taken to zero width. It was relaxed on 7×7×1 k-points, and its energy is on 12×12×1. The DFT code's search for lower electronic states ran on each final structure, and included magnetic ones. HSE06, PBEsol and LDA repeated the highest points as single points on r²SCAN's structures, at 300, 300 and 300 eV. The structures were scaled by 1.000 for PBEsol and 0.991 for LDA, which brings the pure host to that functional's own volume. HSE06 took the coarser mesh, and its energies add r²SCAN's change from that to the finer one. There is no spin–orbit coupling, and no vibration or temperature. Neighbours are listed out to 3.00 Å, or to 1.22 times the nearest one's distance if that is more.", "known_errors": "The energy of slip hasn't been checked against measurements. Cells half as long again moved six curves' tops by 0.3% on average. A search on a wider grid, with about four times the points, found no lower unbroken path for any of 20 curves drawn at random. The effect of strain or of carriers hasn't been checked against measurements.", "doubts": ["Some of these results are doubtful; see the notes after them."], "geometry_r2SCAN": {"vector_in_the_printed_cells_ang": [1.967, -3.407, 0.0], "its_length_ang": 3.934, "gap_between_the_atomic_planes_ang": 2.453}, "straight_path": {"highest_energy_mJ_per_m2": {"r2SCAN": 1429, "HSE06": 1531, "PBEsol": 1099, "LDA": 1137}, "its_share_of_the_vector": 0.5, "steepest_slope_r2SCAN_GPa": 12.02, "curve_r2SCAN": {"share_of_the_vector": [0.071, 0.143, 0.214, 0.286, 0.357, 0.429, 0.5], "energy_mJ_per_m2": [43.1, 174, 393, 694, 1028, 1310, 1429], "restoring_stress_GPa": [3.09, 6.22, 9.34, 11.82, 11.41, 7.56, 0.0], "expansion_along_the_normal_ang": [0.01, 0.01, 0.0, 0.02, 0.09], "gap_on_the_mesh_eV": [0.37, 0.25, 0.11, 0.0, 0.0, 0.0, 0.0], "shortest_distance_across_the_plane_ang": ["Ge–Ge 2.46", "Ge–Ge 2.48", "Ge–Ge 2.52", "Ge–Ge 2.58", "Ge–Ge 2.68", "Ge–Ge 2.81", "Ge–Ge 2.99"]}, "at_the_highest_point_r2SCAN": {"on_the_coarser_mesh_mJ_per_m2": 1443, "nearest_inequivalent_atoms": [{"element": "Ge", "height_ang": -5.48, "neighbours_ang": "3 Ge at 2.435, 1 Ge at 2.454", "bader_charge_e": 0.0}, {"element": "Ge", "height_ang": -4.6, "neighbours_ang": "3 Ge at 2.435, 1 Ge at 2.467", "bader_charge_e": -0.01}, {"element": "Ge", "height_ang": -2.13, "neighbours_ang": "1 Ge at 2.467, 3 Ge at 2.484", "bader_charge_e": 0.01}, {"element": "Ge", "height_ang": -1.13, "neighbours_ang": "3 Ge at 2.484, 2 Ge at 2.991", "bader_charge_e": 0.0}], "cell_ang": [[3.934, 0.0, 0.0], [1.967, 3.407, 0.0], [-0.983, -0.568, 23.359]], "atoms_ang": ["Ge 0.000 0.000 1.088", "Ge 1.967 1.136 1.951", "Ge 1.967 1.136 4.405", "Ge 3.934 2.271 5.283", "Ge 3.934 2.271 7.750", "Ge 0.000 0.000 8.756", "Ge 2.950 1.703 11.009", "Ge 4.917 2.839 12.016", "Ge 4.917 2.839 14.483", "Ge 0.983 0.568 15.361", "Ge 0.983 0.568 17.815", "Ge 2.950 1.703 18.678", "Ge 2.950 1.703 21.132", "Ge 4.917 2.839 21.993"]}}, "free_path": {"highest_energy_mJ_per_m2": {"r2SCAN": 1354, "HSE06": 1457, "PBEsol": 1014, "LDA": 1046}, "its_share_of_the_vector": 0.5, "curve_r2SCAN": {"share_of_the_vector": [0.071, 0.143, 0.214, 0.286, 0.357, 0.429, 0.5, 0.571, 0.643, 0.714, 0.786, 0.857, 0.929], "energy_mJ_per_m2": [43.1, 173, 390, 685, 992, 1246, 1354, 1246, 992, 685, 390, 173, 43.1], "restoring_stress_GPa": [3.08, 6.19, 9.23, 11.12, 10.38, 6.51, 0.0, -6.51, -10.38, -11.12, -9.23, -6.19, -3.08], "expansion_along_the_normal_ang": [0.01, 0.01, 0.0, 0.03, 0.06, 0.06, 0.03, 0.0, 0.01, 0.01], "move_to_the_side_ang": [0.0, -0.03, -0.08, -0.2, -0.37, -0.5, -0.56, -0.5, -0.37, -0.2, -0.08, -0.03, 0.0], "gap_on_the_mesh_eV": [0.36, 0.25, 0.12, 0.0, 0.0, 0.0, 0.0, 0.0, 0.0, 0.0, 0.12, 0.25, 0.36], "shortest_distance_across_the_plane_ang": ["Ge–Ge 2.46", "Ge–Ge 2.48", "Ge–Ge 2.52", "Ge–Ge 2.58", "Ge–Ge 2.66", "Ge–Ge 2.78", "Ge–Ge 2.95", "Ge–Ge 2.78", "Ge–Ge 2.66", "Ge–Ge 2.58", "Ge–Ge 2.52", "Ge–Ge 2.48", "Ge–Ge 2.46"]}, "at_the_highest_point_r2SCAN": {"on_the_coarser_mesh_mJ_per_m2": 1357, "nearest_inequivalent_atoms": [{"element": "Ge", "height_ang": -5.44, "neighbours_ang": "3 Ge at 2.434, 1 Ge at 2.454", "bader_charge_e": 0.0}, {"element": "Ge", "height_ang": -4.56, "neighbours_ang": "3 Ge at 2.434, 1 Ge at 2.460", "bader_charge_e": -0.01}, {"element": "Ge", "height_ang": -2.1, "neighbours_ang": "1 Ge at 2.455, 1 Ge at 2.460, 2 Ge at 2.507", "bader_charge_e": 0.01}, {"element": "Ge", "height_ang": -1.09, "neighbours_ang": "1 Ge at 2.455, 2 Ge at 2.507, 2 Ge at 2.946", "bader_charge_e": 0.0}], "cell_ang": [[3.934, 0.0, 0.0], [1.967, 3.407, 0.0], [-1.471, -0.849, 23.28]], "atoms_ang": ["Ge -0.001 0.000 1.130", "Ge 1.965 1.134 1.995", "Ge 1.992 1.150 4.448", "Ge 3.959 2.286 5.324", "Ge 3.859 2.228 7.781", "Ge -0.108 -0.062 8.800", "Ge 2.571 1.484 10.971", "Ge 4.505 2.601 11.990", "Ge 4.402 2.542 14.447", "Ge 0.469 0.271 15.323", "Ge 0.492 0.284 17.777", "Ge 2.457 1.419 18.641", "Ge 2.460 1.420 21.094", "Ge 4.425 2.555 21.957"]}}, "perfect_crystal_r2SCAN": {"space_group": "Fd-3m (227)", "unstrained_cell_to_which_the_indices_refer": {"a_ang": 5.677, "b_ang": 5.677, "c_ang": 5.677, "alpha": 90.0, "beta": 90.0, "gamma": 90.0}, "bulk_modulus_at_fixed_shape_and_sites_GPa": 72, "unstrained_gap_eV": 0.36, "stress_xx_yy_zz_GPa_tension_positive": [-3.9, -3.9, -0.1], "atoms": [{"element": "Ge", "neighbours_ang": "3 Ge at 2.424, 1 Ge at 2.453", "bader_charge_e": 0.0}]}, "notes_on_the_results": {"doubts": ["In HSE06 the DFT code warned of gap_may_close. That is a numerical caution on a cell with little or no gap, and not a finding."]}, "run_times": ["r²SCAN relaxation of the perfect crystal, in the DFT code (2 atoms): 8 s on 8 vCPUs (AMD EPYC).", "a search of paths of slip on the learned potential PET-MAD (8 atoms): 25 s on 16 vCPUs (AMD EPYC).", "r²SCAN single points of the perfect crystal, in the DFT code (14 atoms): 51 s on 8 vCPUs (AMD EPYC).", "r²SCAN relaxations and single points along a slip, in the DFT code, 3 runs (14 atoms): 41 to 538 s each on 16 vCPUs (AMD EPYC).", "HSE06 single points on r²SCAN's structures, in the DFT code (14 atoms): 21 s on one H200.", "PBEsol search for the perfect crystal's volume, in the DFT code (2 atoms): 3 s on 8 vCPUs (AMD EPYC).", "PBEsol single points on r²SCAN's structures, in the DFT code (14 atoms): 29 s on 16 vCPUs (AMD EPYC).", "LDA search for the perfect crystal's volume, in the DFT code (2 atoms): 4 s on 8 vCPUs (AMD EPYC).", "LDA single points on r²SCAN's structures, in the DFT code (14 atoms): 29 s on 16 vCPUs (AMD EPYC)."]}